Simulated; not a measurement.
{"formula": "AuCm3O6", "space_group": "P-1", "property": "effective masses", "method": {"name": "r²SCAN without spin–orbit coupling or phonons, as the bare bands' conductivity masses, averaged over each edge's carriers at 300 K", "program": "The DFT code and BoltzTraP2 26.3.1"}, "notes": ["A carrier's mass is the harmonic mean over directions.", "The distance to the next band is the least at one k-point, among the states within 0.1 eV of the edge.", "The moments are held in their order, which a real crystal may have lost at 300 K. Another order, even of nearly the same energy, can halve or double a heavy mass.", "In reality an actinide's 5f bands are much changed by spin–orbit coupling and by correlation, which are left out, so the figures for any edge that is made of them are only a rough guide.", "The remaining notes are on the crystal's structure and ground state.", "Nearly all the compounds of Cm from which the hull is built are copies of like elements' compounds, so a missing competing phase is likelier than usual.", "The gap in r²SCAN is typically 20 to 30% too narrow, by our tests.", "With spin–orbit coupling a gap in r²SCAN is usually too narrow, so it needn't be nearer the real one than the gap without.", "r²SCAN can choose the wrong magnetic order, or give one to a crystal that really has none."], "caution": "Some of these results are doubtful; see the notes after them.", "values": {"electron_mass_mₑ": 1.9, "electron_masses_by_direction_mₑ": {"at 5° from b": 0.83, "at 6° from a": 2.5, "at 2° from the normal to the ab plane": 40}, "electron_density_of_states_mass_mₑ": 3.4, "effective_density_of_conduction_states_at_300_K_per_cm3": 1.6e+20, "distance_to_the_next_conduction_band_of_its_spin_eV": 0.35, "hole_mass_mₑ": 4.6, "hole_masses_by_direction_mₑ": {"at 3° from the normal to the ac plane": 2.1, "at 4° from [101]": 6.2, "at 21° from a": 36}, "hole_density_of_states_mass_mₑ": 5.2, "effective_density_of_valence_states_at_300_K_per_cm3": 3e+20, "distance_to_the_next_valence_band_of_its_spin_eV": 0.32}, "structure": {"cell": {"a": 3.771, "b": 5.657, "c": 7.106, "alpha": 90.96, "beta": 102.9, "gamma": 90.96}, "sites": [["Au", "1a", 0, 0, 0], ["Cm", "1b", 0, 0, 0.5], ["Cm", "2i", 0.3918, 0.4733, 0.233], ["O", "2i", 0.1263, 0.7894, 0.7962], ["O", "2i", 0.1491, 0.2954, 0.8774], ["O", "2i", 0.4854, 0.7435, 0.4814]], "relaxed_in": "r²SCAN", "starting_structure": "a guess, made by putting other elements into another crystal's structure, with its cell estimated from like compounds, by learned potentials and a fit to DFT's volumes"}, "ground_state": {"method": "r²SCAN", "program": "dft", "energy_above_hull_meV_per_atom": 0, "magnetic_order": "antiferromagnetic"}, "notes_on_the_results": {"notes": ["The gap of these bands, 1.22 eV, is well under HSE06's, 2.60, so their edges may be other states than the real ones, or have other shapes.", "The magnetic cell is twice as large as the crystal's primitive cell. That folds the bands, so the next band can be the same one, brought from another wavevector."], "on_the_method": {"known_error": "We have no test on magnets or on bands as narrow as its holes', whose masses depend strongly on the functional, and whose real carriers often hop as small polarons."}}, "run_times": {"this_property": ["r²SCAN single point with band energies, 5 runs (20 atoms, 128 k-points, spin-polarised): from 2.2 min (bands at 264 k-points) to 2.9 min (bands at 320 k-points) on 16 vCPUs (Intel Xeon), summing to 13 min.", "BoltzTraP2, band interpolation and Boltzmann transport (20 atoms, 10 bands, 628 irreducible k-points): 9 s on 4 vCPUs (Intel Xeon).", "Together these used 3.6 vCPU-hours."]}}